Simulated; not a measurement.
{"formula": "Y10Si17", "space_group": "Imm2", "property": "Bader charges", "method": {"name": "r²SCAN, with Bader's analysis of the density", "program": "our DFT code", "known_error": "In our tests on over 100 crystals, our DFT code's and VASP's mean charges of an element differed by 0.01 e in the median, and by about 0.3 e at most, in perchlorates, where our DFT code's match a calculation with all the electrons."}, "notes": ["Sites are numbered by element in the order of the structure's list, and are given only where an element's atoms differ by 0.05 e or more.", "A Bader charge is not an oxidation state: in a salt it's usually smaller, and in an alloy it also counts how the atoms share the space.", "Our own script averages the atoms' charges, and gives any maximum of the density on a bond between two like atoms of a non-metal or metalloid to those atoms.", "Electrons between the atoms, as in an electride, count as an atom's unless the density has a maximum there."], "values": {"mean_charges_e": {"Y": 1.59, "Si": -0.93}, "charges_of_unlike_sites_e": {"Si1": -1.01, "Si2": -1.01, "Si3": -0.88, "Si4": -0.95, "Si5": -0.8, "Si6": -0.84, "Si7": -0.87, "Si8": -1.12, "Si9": -1.06, "Si10": -0.85}, "mean_basin_volumes_Å3": {"Y": 15.7, "Si": 22.3}}, "structure": {"cell": {"a": 8.273, "b": 19.312, "c": 6.715}, "sites": [["Y", "4c", 0.245, 0, 0], ["Y", "8e", 0.2477, 0.3996, 0.0055], ["Y", "8e", 0.2485, 0.3002, 0.5022], ["Si", "2a", 0, 0, 0.3221], ["Si", "2a", 0, 0, 0.6704], ["Si", "2b", 0, 0.5, 0.1358], ["Si", "4d", 0, 0.1038, 0.8459], ["Si", "4d", 0, 0.1175, 0.1971], ["Si", "4d", 0, 0.199, 0.6234], ["Si", "4d", 0, 0.2871, 0.1921], ["Si", "4d", 0, 0.3002, 0.8355], ["Si", "4d", 0, 0.3994, 0.3392], ["Si", "4d", 0, 0.4145, 0.6896]], "relaxed_in": "r²SCAN", "starting_structure": "a guess, made by putting other elements into another crystal's structure, and relaxing or resizing it with learned potentials"}, "ground_state": {"method": "r²SCAN", "program": "our DFT code", "energy_above_hull_meV_per_atom": 2, "magnetic_order": "none"}, "run_times": {"this_property": ["Our DFT code, r²SCAN single point with Bader charges (27 atoms, 200 k-points): 26 s on 16 vCPUs (AMD EPYC)."]}}